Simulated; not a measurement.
{"formula": "Au2(Se6)(AsF6)2", "space_group": "P-1", "property": "effective masses", "method": {"name": "r²SCAN+rVV10 without spin–orbit coupling or phonons, as the bare bands' conductivity masses, averaged over each edge's carriers at 300 K", "program": "The DFT code and BoltzTraP2 26.3.1", "known_error": "We have no test on bands as narrow as its holes', whose masses depend strongly on the functional, and whose real carriers often hop as small polarons, while in our tests the electrons' masses of 12 semiconductors were 8% off HSE06's."}, "notes": ["A carrier's mass is the harmonic mean over directions.", "The distance to the next band is the least at one k-point, among the states within 0.1 eV of the edge.", "Spin–orbit coupling on its heavy atoms can change the masses markedly.", "Values are capped at 50 mₑ. A heavier mass is only rough, and the interpolation's noise can make it far too light.", "Coordinates of k are in the reciprocal axes of the conventional cell.", "The remaining notes are on the crystal's structure and ground state.", "In our tests on compounds of Rh, Ir, Pd, Pt or Au with oxygen or a halogen, the gap in r²SCAN+rVV10 was typically 30 to 50% narrower than HSE06's, which may itself be too wide."], "structure": {"cell": {"a": 5.499, "b": 8.812, "c": 9.092, "alpha": 58.27, "beta": 82.09, "gamma": 85.14}, "sites": [["Au", "1a", 0, 0, 0], ["Au", "1e", 0.5, 0.5, 0], ["As", "2i", 0.0201, 0.7002, 0.6093], ["Se", "2i", 0.341, 0.0258, 0.7795], ["Se", "2i", 0.3846, 0.2221, 0.0364], ["Se", "2i", 0.4569, 0.7402, 0.2351], ["F", "2i", 0.0501, 0.5155, 0.2163], ["F", "2i", 0.0924, 0.3474, 0.5314], ["F", "2i", 0.1015, 0.9087, 0.4309], ["F", "2i", 0.1228, 0.7496, 0.7527], ["F", "2i", 0.2718, 0.2235, 0.3564], ["F", "2i", 0.314, 0.6248, 0.5778]], "relaxed_in": "r²SCAN+rVV10", "starting_structure": "a guess, made by putting other elements into another crystal's structure, and relaxing or resizing it with learned potentials"}, "values": {"electron_mass_mₑ": 2.0, "electron_masses_by_direction_mₑ": {"at 10° from [1−10]": 0.81, "at 26° from a": 5.2, "at 19° from the normal to the ab plane": 17}, "electron_mass_within_layers_mₑ": 1.4, "electron_density_of_states_mass_mₑ": 4.2, "effective_density_of_conduction_states_at_300_K_per_cm3": 2.2e+20, "conduction_bottom_at": "zone-boundary point k = (0.5, 0.5, 0.5)", "distance_to_the_next_conduction_band_eV": 0.47, "hole_mass_mₑ": 6.8, "hole_masses_by_direction_mₑ": {"at 16° from a": 3.0, "at 13° from [1−10]": 11, "at 4° from the normal to the ab plane": "over 50"}, "hole_mass_within_layers_mₑ": 4.7, "hole_density_of_states_mass_mₑ": 7.8, "effective_density_of_valence_states_at_300_K_per_cm3": 5.5e+20, "valence_top_at": "zone-boundary point k = (0, 0, 0.5)", "distance_to_the_next_valence_band_eV": 0.57}, "ground_state": {"method": "r²SCAN+rVV10", "program": "dft", "energy_above_hull_meV_per_atom": 0, "magnetic_order": "none"}, "notes_on_the_results": {"notes": ["Holes, whose edge lies at the zone-boundary point k = (0, 0, 0.5): 2.99 mₑ at 16° from a, 10.7 at 13° from [1−10] and 79 at 4° from the normal to the ab plane, with a harmonic mean of 6.80. Within the layers the mass runs from 2.99 mₑ at 16° from a to 10.7 at 12° from [1−10], with a harmonic mean of 4.67. Their density-of-states mass, with all bands and valleys, is 7.80 mₑ. At the edge's own wavevector, the next band lies 0.70 eV lower. Among the states within 0.1 eV of the edge, that vertical distance falls to about 0.57 eV."]}, "run_times": {"this_property": ["r²SCAN+rVV10 single point with band energies, 5 runs (22 atoms, 36 k-points): from 20 s (bands at 82 k-points) to 42 s (bands at 320 k-points) on 16 vCPUs (AMD EPYC), summing to 2.6 min.", "BoltzTraP2, band interpolation and Boltzmann transport (22 atoms, 4 bands, 605 irreducible k-points): 6 s on 4 vCPUs (Intel Xeon).", "Together these used 43 vCPU-minutes."]}}